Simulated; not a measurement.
{"reaction": "Rh(CH2CHCH2)(CO)2 + HCOOH → Rh(HCOO)(CO)2 + CH3CHCH2", "what": "Protolysis in the gas: the HCOO of HCOOH takes the place of CH2CHCH2 on Rh, and that leaves with its H.", "abbreviations": {"CH2CHCH2": "allyl", "HCOO": "formate"}, "about": "One reaction of two uncharged molecules in the gas. The first is a precursor for atomic layer or chemical vapour deposition, a fragment of one or the product of its earlier exchanges, and the other a co-reactant, etchant, by-product or radical that it may meet. Such reactions run where doses overlap, and are only analogues of those on a surface. The reaction was listed by rule, so the same pair may react faster in another way, and its molecules may never have been made. Each is taken as a monomer, though some, such as BH3 and many of Al's, dimerise. Formulas show which atoms are joined, and no multiple bonds.", "method": {"program": "PySCF 2.15.1, in Gaussian basis sets with density fitting. Elements beyond Kr have scalar-relativistic core potentials, and lighter ones no relativity.", "search": "The learned potential OrbMol-v2 searched each molecule's shapes, conformers and spins. It sought the path from random guesses with the bonds half made, and by drawing the free molecules together, and followed each saddle down on both sides. Isomers of one complex are taken to interconvert freely.", "structures": "The lowest few forms of each molecule and the lowest path's saddles were relaxed in ωB97X-D3(BJ), in def2-TZVP with def2-SVP on C and H. So were that path's intermediates, and the reactants' complex and the deepest one where the potential binds them by over 34 kJ/mol, in one whole spin. That functional also gave the harmonic vibrations (by finite differences), the dipoles, the Mayer bond orders and the Hirshfeld charges, whose free atoms are spherical, spin-restricted Hartree–Fock ones.", "energies": "Single points on those structures in def2-TZVPD, with no counterpoise correction. ωB97M-V is the main method, and each molecule has the spin that is lowest in it. Open shells are unrestricted, and so is a singlet saddle, pair's complex or molecule with a partly filled d shell, where ωB97X-D3(BJ) finds that lower. Those states were tested for stability only in that functional, from which the others start. The d⁰ molecules of Cr, Ru and Os were tested too, unless a doubt says otherwise, but are taken as open shells only where all four functionals prefer that by 8 kJ/mol or more, since exact exchange favours it. Other singlet molecules are restricted and untested. r²SCAN has no exact exchange, and usually puts barriers too low. Spin–orbit coupling is left out, but for the levels of free O, OH and halogen atoms, which are from separate first-order PBE0 runs in our DFT code.", "CCSD(T)": "On restricted Hartree–Fock orbitals with a frozen core, in def2-TZVPP, plus MP2's change on going to def2-QZVPP. It isn't extrapolated to a complete basis. Transition metals' outer s and p shells, and the d shells of Ga to Br and In to I, are correlated in these valence bases with no counterpoise correction, which overbinds their saddles and complexes (by up to 26 kJ/mol, or 39%, in a few tests in MP2).", "thermal_terms": "Ideal gases at 1 bar, of rigid rotors with unscaled harmonic vibrations, each in one conformer. The entropy of modes under about 100 cm⁻¹ is damped by Grimme's formula. All the methods share these terms.", "rates": "Transition-state theory from the free reactants over each saddle, with Eckart's tunnelling. That is in series with their meeting, as hard spheres 5 Å across, and with the products' parting, by detailed balance with such a meeting (or for a single product, with its falling apart at kT/h). They're forward rates, in the limit of high pressure, with any complex in a steady state. An error of 10 kJ/mol changes one eightfold at 300 °C. The shared entropies' error can be tenfold too, and isn't in the spread."}, "known_errors": ["Against measurements on small molecules, ωB97M-V missed three of our five marks. Its reaction enthalpies are off by 7 kJ/mol on average (8%) in 27 cases with no transition metal, which passed, and by 20 (24%) in 14 with one, which missed. Its 16 rates of abstraction are off threefold on average, which passed. Its 12 other rates are off twentyfold, and their changes between like cases by 106%, which missed. The worst are its only two of transition metals: Ti(NMe2)4 with NH3 is ten million times too slow, for no known reason, and Fe(CO)4 with H2, which changes spin, 20,000 times too fast. Its 20 activation energies are off by 7 kJ/mol (42%), which missed. In that order CCSD(T), which lacks that Ti case, is off by 6%, 16%, elevenfold, eightfold and 21%. Four more cases have no calculated rate. Nearly all the rates are of silanes and germanes, and none is of Mo, W, Ru, Rh or Ir, nor of an exchange between centres, a silylation, an addition to an oxo or a transfer of O.", "In 47 random cases with a rate, most of them small, a separate search from other random starts gave one over ten times higher in 1 (2%), by 300,000 times, and over ten times lower in 2.", "DFT refines only the potential's lowest saddle for a stage, unless that fails. "], "molecules": {"Rh(CH2CHCH2)(CO)2": {"spin": "singlet", "reacting_bonds": ["Rh–C 2.17 Å, order 0.55; summed over that group's 3 donor atoms, 1.51"], "charges_e": ["Rh +0.16"], "dipole_D": 2.03, "symmetry_number": 1}, "HCOOH": {"spin": "singlet", "reacting_bonds": ["H–O 0.97 Å, order 0.95"], "dipole_D": 1.52, "symmetry_number": 1}, "Rh(HCOO)(CO)2": {"spin": "singlet", "reacting_bonds": ["Rh–O 2.11 Å, order 0.42; summed over that group's 2 donor atoms, 0.84"], "charges_e": ["Rh +0.28"], "dipole_D": 0.24, "symmetry_number": 2}, "CH3CHCH2": {"spin": "singlet", "reacting_bonds": ["H–C 1.10 Å, order 0.96"], "dipole_D": 0.39, "symmetry_number": 1}}, "reaction_enthalpy_at_298_K_kJ_mol": {"ωB97M-V": -4.8, "PW6B95-D3(BJ)": -3.1, "PBE0-D3(BJ)": 5.1, "r²SCAN-D4": -5.9, "CCSD(T)": -1.8, "range": "11.0 kJ/mol, of values near zero", "signs": "differ"}, "of_which_zero_point_kJ_mol": -0.9, "reaction_entropy_at_298_K_J_mol_K": 3.7, "ωB97M-V_reaction_free_energy_at_1_bar_kJ_mol": {"100 °C": -6.4, "200 °C": -7.0, "300 °C": -7.5, "400 °C": -8.1}, "paths": [{"whole_spin": "singlet", "tries": 192, "path": "The lowest found. A lower one may exist.", "stages": [{"saddle_between": "the reactants' complex and the products' complex, by descents on the potential, whose saddle is like this one", "imaginary_mode_cm-1": "1458i", "enthalpy_over_the_free_reactants_at_298_K_kJ_mol": {"ωB97M-V": 68.5, "PW6B95-D3(BJ)": 69.6, "PBE0-D3(BJ)": 54.9, "r²SCAN-D4": 37.9, "range": "31.7 kJ/mol, 55% of their mean size", "signs": "agree"}, "of_which_zero_point_kJ_mol": -9.1, "entropy_at_298_K_J_mol_K": -171.7, "parting": ["Rh–C 2.17 Å, order 0.59; summed over that group's 3 donor atoms, 0.83", "H–O 1.20 Å, order 0.47"], "forming": ["Rh–O 2.12 Å, order 0.33", "H–C 1.44 Å, order 0.48"], "charge_on_the_first_reactants_atoms_e": 0.09, "structure_Å": "Rh 0.00 0.00 0.00; C 2.44 -2.35 0.55; H 3.35 -1.84 0.91; H 2.44 -3.44 0.66; C 1.82 -1.81 -0.58; H 1.18 -2.48 -1.16; C 1.86 -0.45 -1.01; H 1.71 -0.29 -2.09; H 2.64 0.18 -0.57; C -0.89 -0.39 -1.55; O -1.42 -0.65 -2.53; C -1.62 0.39 0.94; O -2.59 0.63 1.49; O 1.08 0.57 1.74; C 1.27 -0.17 2.73; H 1.40 0.32 3.71; O 1.33 -1.44 2.74; H 1.66 -1.88 1.66"}], "lowest_complexes_found": [{"what": "the products' complex", "enthalpy_over_the_free_reactants_at_298_K_kJ_mol": {"ωB97M-V": -49.8, "PW6B95-D3(BJ)": -43.9, "PBE0-D3(BJ)": -44.5, "r²SCAN-D4": -57.7, "range": "13.8 kJ/mol, 28% of their mean size", "signs": "agree"}, "entropy_at_298_K_J_mol_K": -158.2, "parting": ["Rh–C 2.25 Å, order 0.46; summed over that group's 3 donor atoms, 0.92", "H–O 5.74 Å, order 0.00"], "forming": ["Rh–O 2.03 Å, order 0.44; summed over that group's 2 donor atoms, 0.47", "H–C 1.10 Å, order 0.96"], "charge_on_the_first_reactants_atoms_e": 0.34}]}], "rates": {"°C": [100, 200, 300, 400], "log10_rate_constant_cm3_per_molecule_and_s": {"ωB97M-V": [-24.3, -22.4, -21.1, -20.2], "PW6B95-D3(BJ)": [-24.5, -22.6, -21.2, -20.3], "PBE0-D3(BJ)": [-22.4, -21.0, -19.9, -19.1], "r²SCAN-D4": [-20.1, -19.1, -18.4, -17.8], "range": [4.4, 3.5, 2.8, 2.5]}, "ωB97M-V_log10_chance_per_collision": [-14.9, -13.1, -11.8, -10.9], "ωB97M-V_limited_at_300_°C_by": "a saddle", "ωB97M-V_tunnelling_factor_at_the_highest_saddle": [5.1, 2.6, 1.9, 1.6]}, "doubts": ["Some of these results are doubtful; see the notes after them."], "notes_on_the_results": {"doubts": ["On the potential the singlet saddle's descent towards the reactants stops in a strained form, about 33 kJ/mol over them. The way between the two wasn't sought, so the barrier may be higher."]}, "run_times": ["search over shapes, conformers and spins, with the learned potential OrbMol-v2, 4 runs (5 to 13 atoms): 21 to 55 s each on 4 vCPUs (AMD EPYC).", "ωB97X-D3(BJ) relaxations and vibrations, and single points in four functionals, in PySCF, 2 runs (9 to 13 atoms): 421 to 844 s each on 8 vCPUs (AMD EPYC, Intel Xeon).", "ωB97X-D3(BJ) relaxations and vibrations, and single points in four functionals, in PySCF, 2 runs (5 to 9 atoms): 63 to 117 s each on 4 vCPUs (AMD EPYC).", "search for a reaction's path, with the learned potential OrbMol-v2, 3 runs (18 atoms): 656 to 778 s each on 16 vCPUs (AMD EPYC).", "ωB97X-D3(BJ) saddle search and vibrations, and single points in four functionals, in PySCF (18 atoms): 1,308 s on 8 vCPUs (AMD EPYC).", "ωB97X-D3(BJ) relaxation of a complex, its vibrations, and single points in four functionals, in PySCF (18 atoms): 1,707 s on 8 vCPUs (AMD EPYC).", "CCSD(T) in a triple-zeta basis, and MP2 in that and a quadruple-zeta one, in PySCF, 2 runs (9 to 13 atoms): 1,103 to 2,794 s each on 16 vCPUs (AMD EPYC).", "CCSD(T) in a triple-zeta basis, and MP2 in that and a quadruple-zeta one, in PySCF, 2 runs (5 to 9 atoms): 26 to 78 s each on 4 vCPUs (AMD EPYC, Intel Xeon)."]}